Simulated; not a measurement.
{"series": "Adsorption of SiH2(NHtBu)2 on monoclinic HfO₂(-111)", "what_changes": "how the surface is ended", "about": "These values are gathered from the members' own records, and the series may have further members that aren't given here. A pair of members is compared in the methods that have both. The methods disagree on it if two put it in opposite orders, each by more than any stated margin, and it's otherwise too close to tell if one is within that margin. Signs are counted likewise. A percentage is null where the mean size is within the margin. Agreement between methods doesn't show that they're right.", "quantities": [{"quantity": "adsorption energy, in eV", "methods_and_checks": ["Plane-wave PAW DFT, with one adsorbate in a periodic slab's cell. A learned potential proposed the poses, r²SCAN+rVV10 relaxed the best, and the other functionals took its lowest structure, which they relaxed again on metals and left as it was elsewhere, so another form may be lower in them. Each value is for the lowest structure found in which the adsorbate stays whole, counted from the clean slab and the free adsorbate, and is negative for binding. A member that reacted in every start, or in effect in its lowest structure, is missing. Reactions weren't searched for and no barrier was calculated, so a member with no remark on a lower product may be only metastable too. Members can also differ in their cell, as each one's coverage shows, and unlike surfaces in their slab's thickness and in how fully they're ended."], "members": [{"member": "bare monoclinic HfO₂(-111)", "note": "0.8 per nm²; N bonded to the surface's Hf at 2.42 Å, hydrogen-bonded; the search also met a lower product of a reaction, at -2.69 eV in r²SCAN+rVV10; its class is unchecked against measurements", "r²SCAN+rVV10": -2.51, "rev-vdW-DF2": -2.01, "RPBE-D3": -1.98, "HSE06-D3": -2.8, "ωB97M-V": -2.6}, {"member": "chlorinated monoclinic HfO₂(-111), with 2.3 terminal Cl and 6.9 bridging Cl per nm²", "note": "0.8 per nm²; no bond to the surface; its class is unchecked against measurements", "r²SCAN+rVV10": -0.68, "rev-vdW-DF2": -0.62, "RPBE-D3": -0.69, "HSE06-D3": -0.86, "ωB97M-V": -0.8}, {"member": "fluorinated monoclinic HfO₂(-111), with 18.3 F per nm²", "note": "0.8 per nm²; H bonded to the surface's Hf at 2.08 Å, with 1 Hf–F bond of the slab opened; counted from a metastable form of the clean slab; its class is unchecked against measurements", "r²SCAN+rVV10": -1.14, "rev-vdW-DF2": -0.92, "RPBE-D3": -0.93, "HSE06-D3": -1.33, "ωB97M-V": -1.15}, {"member": "hydroxylated monoclinic HfO₂(-111), with 2.3 terminal OH and 2.3 bridging OH per nm²", "note": "0.8 per nm²; N bonded to the surface's Hf at 2.27 Å; its class is unchecked against measurements", "r²SCAN+rVV10": -1.73, "rev-vdW-DF2": -1.24, "RPBE-D3": -1.25, "HSE06-D3": -1.97, "ωB97M-V": -1.81}, {"member": "hydroxylated monoclinic HfO₂(-111), with 2.3 terminal OH, 2.3 bridging OH and 2.3 H₂O per nm²", "note": "0.8 per nm²; H partly bonded to the surface's Hf at 2.37 Å, hydrogen-bonded; its class is unchecked against measurements", "r²SCAN+rVV10": -1.24, "rev-vdW-DF2": -1.06, "RPBE-D3": -1.12, "HSE06-D3": -1.37, "ωB97M-V": -1.23}], "agreement": {"margin": 0.05, "all methods": {"on_each_member's_sign": {"agree": 5, "disagree": 0}, "on_each_pair's_order": {"agree": 9, "disagree": 0, "too_close_to_tell": 1}}, "rev-vdW-DF2 against r²SCAN+rVV10": {"on_each_member's_sign": {"agree": 5, "disagree": 0}, "on_each_pair's_order": {"agree": 10, "disagree": 0}, "mean_difference": 0.29, "mean_absolute_difference_as_percent_of_the_mean_size": 19.9, "mean_absolute_difference_in_changes_between_members_as_percent_of_their_mean_size": 28.0}, "RPBE-D3 against r²SCAN+rVV10": {"on_each_member's_sign": {"agree": 5, "disagree": 0}, "on_each_pair's_order": {"agree": 10, "disagree": 0}, "mean_difference": 0.266, "mean_absolute_difference_as_percent_of_the_mean_size": 18.5, "mean_absolute_difference_in_changes_between_members_as_percent_of_their_mean_size": 33.9}, "HSE06-D3 against r²SCAN+rVV10": {"on_each_member's_sign": {"agree": 5, "disagree": 0}, "on_each_pair's_order": {"agree": 9, "disagree": 0, "too_close_to_tell": 1}, "mean_difference": -0.206, "mean_absolute_difference_as_percent_of_the_mean_size": 14.1, "mean_absolute_difference_in_changes_between_members_as_percent_of_their_mean_size": 8.9}, "ωB97M-V against r²SCAN+rVV10": {"on_each_member's_sign": {"agree": 5, "disagree": 0}, "on_each_pair's_order": {"agree": 10, "disagree": 0}, "mean_difference": -0.058, "mean_absolute_difference_as_percent_of_the_mean_size": 4.2, "mean_absolute_difference_in_changes_between_members_as_percent_of_their_mean_size": 8.0}}}]}